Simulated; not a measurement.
{"material": "Fm-3m PbS(110) on P31c Ge₃N₄(10-10)", "family": "junctions of semiconductors and insulators", "design": {"substrate": "Ge3N4", "film": "PbS", "fit": 1}, "method": "One abrupt interface between two stoichiometric slabs in vacuum, at 0 K, with the film strained to the substrate. Indices are on the axes of each space group's standard setting. Each crystal was relaxed beforehand in r²SCAN+rVV10 in VASP. The learned potential PET-MAD ranked its faces and endings, and with D3 chose the arrangement, and but for magnetic metals and some other magnets set the film's thinning and inner displacements and each slab's far face, which DFT holds as they are. r²SCAN+rVV10 in our DFT code (PAW, 480 eV, dipole correction) relaxed up to 6 Å on each side of the interface, and the same atoms of each slab alone, for up to three pairs of endings. The values are those of the pair with the highest work of separation less the cost of its two cuts, which is the potential's less what the bare slabs gain in DFT. Band edges are those of the unstrained bulk crystals in HSE06, plus any spin–orbit shift, lined up by the atoms' potentials in each slab's middle, and followed to the interface along any field there. The spin–orbit shifts of PbS are HSE06's own, on that build. They're how far the whole zone's edges move, against the mean potential, when the coupling is turned on. The spin–orbit shifts of Ge₃N₄ are from r²SCAN in VASP.", "check_against_measurements": {"summary": "The valence offsets were compared with published measurements on 103 pairs, whatever face was measured, and the conduction offsets on 40, many of them derived from measured gaps. They were 0.91 and 0.93 eV off (root mean square). Half of the valence offsets were within 0.38 eV, but 19 missed by over 1 eV, and the worst by 3.9 eV. Sorted afterwards, those with a face that is said to be made neutral by a partly filled plane, or with a warning of a field, did no better than predicting no change, and those with a gap of over 6 eV were about 1.2 eV off. The work and the dipole are unchecked. About a fifth of the library was added after this comparison: most of its magnets, ordered alloys and semimetals, every crystal of over 24 atoms, and those with Pr, Nd or a noble gas.", "properties": {"valence offset": {"bar": "missed, with a mean error in a change of 0.92 eV, against a bar of 0.35 and 1.76 for predicting no change", "least_change_taken_as_resolved": "0.95 eV"}, "conduction offset": {"bar": "missed, with a mean error in a change of 0.70 eV, against a bar of 0.35 and 1.42 for predicting no change", "least_change_taken_as_resolved": "0.95 eV"}}}, "known_limit": "Our DFT code often warns that a k-mesh, which is shifted off Γ, lacks the crystal's symmetry. For 107 bulk crystals with that warning, the HSE06 gaps were within 0.1 eV of VASP's. Its effect on the slabs is untested.", "warnings": ["Only those faces of Ge₃N₄ that have small cells were tried, so it may have one of lower energy.", "Nothing tests how far the two crystals would react in time, or whether this interface could be grown. Other faces, endings or oxygen contents can give very different values."], "caution": "Some of these results are doubtful; see the notes after them.", "substrate": {"formula": "Ge3N4", "space_group": "P31c", "lattice_lengths_A": [8.207, 8.207, 5.936], "face": "(10-10)", "cells_in_the_ending": 1, "outer_planes_before_relaxing": "Ge, GeN at 0.7 Å, N₄ at 1.3 Å, Ge at 1.8 Å (the cut goes through a plane of Ge₂, and leaves it partly filled, with Ge)", "on_the_relaxed_bare_face": "each element's outermost atom lies at a depth of 0.0 Å for Ge and 0.1 Å for N", "hse06_gap_eV": 3.82, "r2scan_rvv10_gap_without_spin_orbit_coupling_eV": 2.77, "spin_orbit_coupling_included": true, "bare_ionisation_energy_eV": 6.61, "bare_electron_affinity_eV": 2.78}, "film": {"formula": "PbS", "space_group": "Fm-3m", "lattice_lengths_A": [5.944, 5.944, 5.944], "face": "(110)", "cells_in_the_ending": 1, "outer_planes_before_relaxing": "PbS, PbS at 2.1 Å", "on_the_relaxed_bare_face": "each element's outermost atom lies at a depth of 0.0 Å for Pb and 0.0 Å for S", "note": "The lattice lengths are the unstrained crystal's, and the bare levels the strained film's.", "hse06_gap_eV": 0.3, "r2scan_rvv10_gap_without_spin_orbit_coupling_eV": 0.59, "spin_orbit_coupling_included": true, "bare_ionisation_energy_eV": 4.61, "bare_electron_affinity_eV": 4.3}, "fit": "2 cells of PbS(110) on 1 of Ge₃N₄(10-10), with [001] along [0001], in 48.7 Å² and 128 atoms; the film is strained by −0.1% and −2.4% in the plane and +1.7% along its normal", "values": {"valence_offset_eV": 0.71, "conduction_offset_eV": -2.81, "work_of_separation_J_per_m2": 1.63, "shortest_distance_across_A": 2.18, "interface_dipole_eV": -1.29, "alignment": "straddling (type I), with the lower conduction edge in PbS and the higher valence edge in PbS"}, "standard_errors": {}, "definitions": {"valence_offset_eV": "The film's valence edge less the substrate's.", "conduction_offset_eV": "The film's conduction edge less the substrate's.", "work_of_separation_J_per_m2": "The energy to part the interface into two relaxed slabs, with the film still strained.", "shortest_distance_across_A": "The shortest distance between an atom of the substrate and one of the film.", "interface_dipole_eV": "How far joining raises the film's levels against the substrate's, from where a common vacuum level puts them."}, "search": ["the learned potential PET-MAD, with D3's dispersion, relaxed 32 placings, and has a work of separation of 1.60 J/m² for this one", "Ge₃N₄ ends, before relaxing and in one cell of its face, in Ge, GeN at 0.7 Å, N₄ at 1.3 Å, Ge at 1.8 Å (the cut goes through a plane of Ge₂, and leaves it partly filled, with Ge)", "PbS ends, before relaxing and in one cell of its face, in PbS, PbS at 2.1 Å"], "other_endings": [], "bonding": "shortest distance across 2.18 Å (Pb–N, the film's atom first); contacts within 1.17 times their covalent radii and 0.7 Å of both atoms' shortest: Pb–N 4.1 per nm² at 2.18–2.31 Å, S–Ge 4.1 per nm² at 2.20–2.23 Å", "structure": {"cell_A": [[5.936, 0.0, 0.0], [0.0, 8.207, 0.0], [0.0, 0.0, 57.6]], "symbols": "Ge Ge N N N N N Ge Ge Ge Ge N N N N N N Ge Ge Ge Ge N N N N N Ge Ge Ge Ge N N N N N Ge Ge Ge Ge N N N N N N Ge Ge Ge Ge N N N N N Ge Ge Ge Ge N N N N N Ge Ge Ge Ge N N N N N N Ge Ge Ge Ge N N N N N Ge Ge Pb S Pb S Pb S Pb S Pb S Pb S Pb S Pb S Pb S Pb S Pb S Pb S Pb S Pb S Pb S Pb S Pb S Pb S Pb S Pb S Pb S Pb S", "substrate_atoms": 84, "positions_from_the_learned_potential_A": [[5.86, 0.8, 6.69], [2.75, 2.47, 7.39], [1.71, 1.06, 6.84], [4.51, 1.73, 7.32], [2.25, 4.08, 7.05], [0.11, 7.28, 7.28], [3.15, 6.63, 7.67], [1.81, 7.74, 7.93], [4.75, 6.83, 8.5], [4.68, 1.7, 9.24], [2.81, 4.95, 8.51], [4.6, 5.16, 9.22], [3.07, 2.53, 9.34], [1.7, 0.0, 9.71], [4.73, 8.18, 9.74], [0.21, 2.6, 9.74], [1.56, 5.28, 9.89], [5.91, 4.37, 10.22], [1.73, 1.73, 10.29], [1.75, 6.82, 10.87], [4.73, 7.85, 11.52], [0.26, 6.89, 11.93], [3.23, 6.92, 11.95], [5.56, 4.1, 12.05], [1.62, 1.78, 12.12], [4.58, 1.23, 12.44], [5.93, 2.44, 12.73], [5.93, 5.53, 13.15], [2.97, 1.42, 13.31], [2.97, 6.54, 13.74], [1.62, 5.33, 14.03], [4.58, 5.88, 14.35], [2.6, 8.21, 14.42], [0.26, 2.81, 14.51], [3.23, 2.78, 14.53], [1.76, 3.77, 14.99], [4.73, 2.71, 15.59], [4.73, 5.83, 16.18], [2.97, 0.25, 16.2], [4.58, 1.1, 16.47], [3.23, 6.72, 16.77], [1.77, 4.1, 16.79], [4.73, 4.1, 16.79], [0.26, 6.72, 16.8], [1.62, 1.1, 17.1], [5.93, 0.25, 17.37], [1.76, 5.83, 17.4], [1.76, 2.71, 17.98], [4.73, 3.77, 18.59], [0.26, 2.78, 19.04], [3.23, 2.81, 19.06], [5.56, 0.0, 19.16], [1.62, 5.88, 19.23], [4.58, 5.33, 19.55], [5.93, 6.54, 19.84], [5.93, 1.42, 20.26], [2.97, 5.53, 20.42], [2.97, 2.44, 20.84], [1.62, 1.23, 21.13], [4.58, 1.78, 21.45], [2.6, 4.1, 21.52], [0.26, 6.92, 21.62], [3.23, 6.89, 21.64], [1.76, 7.87, 22.09], [4.73, 6.83, 22.69], [4.74, 1.76, 23.27], [2.98, 4.35, 23.32], [4.59, 5.24, 23.6], [3.23, 2.61, 23.89], [1.74, 8.19, 23.89], [4.73, 0.04, 23.85], [0.28, 2.65, 23.84], [1.66, 5.18, 24.29], [0.01, 4.36, 24.51], [1.74, 1.71, 24.44], [1.74, 6.81, 25.15], [4.81, 7.88, 25.63], [0.23, 6.84, 26.15], [3.15, 7.22, 26.28], [5.42, 3.99, 26.2], [1.57, 1.69, 26.3], [4.62, 1.1, 26.84], [5.92, 2.43, 26.96], [2.82, 0.66, 27.17], [5.2, 8.17, 50.91], [1.93, 8.16, 50.83], [2.06, 2.01, 48.95], [5.0, 2.01, 49.03], [4.99, 8.16, 46.61], [2.18, 8.16, 46.59], [2.09, 2.01, 44.56], [5.06, 2.01, 44.56], [5.06, 8.16, 42.43], [2.09, 8.16, 42.43], [2.09, 2.01, 40.29], [5.06, 2.01, 40.29], [5.06, 8.16, 38.15], [2.09, 8.16, 38.15], [2.09, 2.01, 36.01], [5.06, 2.01, 36.01], [5.02, 8.13, 33.79], [2.01, 8.18, 33.53], [2.15, 2.12, 31.64], [4.91, 1.94, 31.94], [5.31, 0.42, 29.64], [2.49, 0.2, 29.33], [5.2, 4.06, 50.91], [1.93, 4.06, 50.83], [2.06, 6.11, 48.95], [5.0, 6.11, 49.03], [4.99, 4.06, 46.61], [2.18, 4.06, 46.59], [2.09, 6.11, 44.56], [5.06, 6.11, 44.56], [5.06, 4.06, 42.43], [2.09, 4.06, 42.43], [2.09, 6.11, 40.29], [5.06, 6.11, 40.29], [5.06, 4.06, 38.15], [2.09, 4.06, 38.15], [2.09, 6.11, 36.01], [5.06, 6.11, 36.01], [5.07, 4.15, 33.79], [2.1, 4.15, 33.8], [2.24, 6.12, 31.68], [4.95, 6.16, 31.76], [5.08, 5.53, 27.71], [0.16, 2.98, 29.08]], "relaxed_positions_A": [[5.86, 0.8, 6.69], [2.75, 2.47, 7.39], [1.71, 1.06, 6.84], [4.51, 1.73, 7.32], [2.25, 4.08, 7.05], [0.11, 7.28, 7.28], [3.15, 6.63, 7.67], [1.81, 7.74, 7.93], [4.75, 6.83, 8.5], [4.68, 1.7, 9.24], [2.81, 4.95, 8.51], [4.6, 5.16, 9.22], [3.07, 2.53, 9.34], [1.7, 0.0, 9.71], [4.73, 8.18, 9.74], [0.21, 2.6, 9.74], [1.56, 5.28, 9.89], [5.91, 4.37, 10.22], [1.73, 1.73, 10.29], [1.75, 6.82, 10.87], [4.73, 7.85, 11.52], [0.26, 6.89, 11.93], [3.23, 6.92, 11.95], [5.56, 4.1, 12.05], [1.62, 1.78, 12.12], [4.58, 1.23, 12.44], [5.93, 2.44, 12.73], [5.93, 5.53, 13.15], [2.97, 1.42, 13.31], [2.97, 6.54, 13.74], [1.62, 5.33, 14.03], [4.58, 5.88, 14.35], [2.6, 8.21, 14.42], [0.26, 2.81, 14.51], [3.23, 2.78, 14.53], [1.76, 3.77, 14.99], [4.73, 2.71, 15.59], [4.73, 5.83, 16.18], [2.97, 0.25, 16.2], [4.58, 1.1, 16.47], [3.23, 6.72, 16.77], [1.77, 4.1, 16.79], [4.73, 4.1, 16.79], [0.26, 6.72, 16.8], [1.62, 1.1, 17.1], [5.93, 0.25, 17.37], [1.76, 5.83, 17.4], [1.76, 2.71, 17.98], [4.73, 3.77, 18.59], [0.26, 2.78, 19.04], [3.23, 2.81, 19.06], [5.56, 0.0, 19.16], [1.62, 5.88, 19.23], [4.58, 5.33, 19.55], [5.93, 6.54, 19.84], [5.93, 1.42, 20.26], [2.97, 5.53, 20.42], [2.97, 2.44, 20.84], [1.62, 1.23, 21.13], [4.58, 1.78, 21.45], [2.6, 4.1, 21.52], [0.26, 6.92, 21.62], [3.23, 6.89, 21.64], [1.76, 7.87, 22.1], [4.73, 6.83, 22.7], [4.74, 1.76, 23.27], [2.98, 4.36, 23.32], [4.58, 5.24, 23.61], [3.23, 2.62, 23.89], [1.76, 8.19, 23.89], [4.75, 0.04, 23.86], [0.28, 2.65, 23.85], [1.66, 5.19, 24.3], [0.01, 4.37, 24.52], [1.74, 1.72, 24.45], [1.74, 6.82, 25.16], [4.81, 7.88, 25.64], [0.22, 6.83, 26.15], [3.16, 7.23, 26.29], [5.45, 4.0, 26.22], [1.56, 1.68, 26.32], [4.61, 1.11, 26.83], [5.91, 2.43, 26.98], [2.82, 0.67, 27.18], [5.17, 8.16, 50.91], [1.9, 8.16, 50.83], [2.03, 2.0, 48.96], [4.97, 2.01, 49.03], [4.97, 8.16, 46.62], [2.15, 8.16, 46.6], [2.07, 2.0, 44.57], [5.03, 2.0, 44.57], [5.03, 8.16, 42.43], [2.07, 8.16, 42.43], [2.07, 2.0, 40.29], [5.03, 2.0, 40.29], [5.03, 8.16, 38.15], [2.07, 8.16, 38.15], [2.07, 2.0, 36.02], [5.03, 2.0, 36.02], [5.02, 8.12, 33.8], [2.02, 8.18, 33.53], [2.13, 2.13, 31.66], [4.93, 1.94, 31.96], [5.32, 0.39, 29.67], [2.49, 0.21, 29.34], [5.17, 4.06, 50.91], [1.9, 4.06, 50.83], [2.03, 6.11, 48.96], [4.97, 6.11, 49.03], [4.97, 4.06, 46.62], [2.15, 4.06, 46.6], [2.07, 6.11, 44.57], [5.03, 6.11, 44.57], [5.03, 4.06, 42.43], [2.07, 4.06, 42.43], [2.07, 6.11, 40.29], [5.03, 6.11, 40.29], [5.03, 4.06, 38.15], [2.07, 4.06, 38.15], [2.07, 6.11, 36.02], [5.03, 6.11, 36.02], [5.07, 4.14, 33.79], [2.09, 4.14, 33.8], [2.23, 6.1, 31.71], [4.97, 6.15, 31.76], [5.04, 5.54, 27.71], [0.13, 2.98, 29.1]], "largest_force_eV_per_A": 0.047}, "notes_on_the_results": {"warnings": ["Alone, the slab of Ge₃N₄ has states deep in its gap, as a face that isn't fully reconstructed does. Its bare levels, the dipole and the work may therefore be far from a real surface's, and so may the line-up where the crystals hardly bond.", "Spin–orbit coupling may close or invert PbS's gap, so its edges may be out by a few tenths of an eV.", "The joined cell has rearranged, moving an atom of Pb in PbS by 2.4 Å, and another search could end elsewhere.", "The crystals have begun to react or mix, and the values include that. These atoms have lost at least half of their shortest bonds to their own crystal, and are bonded to the other: 1 Pb of PbS (from S to N).", "The comparison with measurements had no search of the whole zone, and took every spin–orbit shift from r²SCAN, so it doesn't test how the edges of PbS are found here."]}, "run_times": ["structure search with the learned potential PET-MAD and D3 (128 atoms): 458 s on 16 vCPUs (AMD EPYC).", "r²SCAN+rVV10 potentials and edges of a bulk crystal in our DFT code, 2 runs (2 to 28 atoms): 5 to 26 s each on 16 vCPUs (AMD EPYC).", "HSE06 band edges of a bulk crystal in our DFT code (28 atoms): 16 s on 60 vCPUs (AMD EPYC).", "HSE06 band edges of a bulk crystal in our DFT code (2 atoms): 8 s on 16 vCPUs (AMD EPYC).", "r²SCAN+rVV10 relaxation of a slab in our DFT code, 3 runs (44 to 128 atoms): 46 to 270 s each on 16 vCPUs (AMD EPYC, Intel Xeon).", "r²SCAN+rVV10 single point of a slab in our DFT code, 3 runs (44 to 128 atoms): 32 to 276 s each on 16 vCPUs (AMD EPYC, Intel Xeon).", "HSE06 band edges of Ge₃N₄, at listed points and over the zone, in our DFT code (28 atoms): 27 s on 16 vCPUs (AMD EPYC).", "HSE06 band edges of PbS, at listed points and over the zone, in our DFT code (2 atoms): 9 s on 16 vCPUs (AMD EPYC).", "HSE06 band edges of PbS over the zone, without and with spin–orbit coupling, each started from r²SCAN, in our DFT code (2 atoms): 54 s on 16 vCPUs (Intel Xeon)."]}